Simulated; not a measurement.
{"formula": "Ca2Cu4SnSb3", "space_group": "P-4m2", "property": "Bader charges", "method": {"name": "r²SCAN, with Bader's analysis of the density", "program": "our DFT code", "known_error": "In our tests on over 100 crystals, our DFT code's and VASP's mean charges of an element differed by 0.01 e in the median, and by about 0.3 e at most, in perchlorates, where our DFT code's match a calculation with all the electrons."}, "notes": ["Sites are numbered by element in the order of the structure's list, and are given only where an element's atoms differ by 0.05 e or more.", "A Bader charge is not an oxidation state: in a salt it's usually smaller, and in an alloy it also counts how the atoms share the space.", "Our own script averages the atoms' charges, and gives any maximum of the density on a bond between two like atoms of a non-metal or metalloid to those atoms.", "Electrons between the atoms, as in an electride, count as an atom's unless the density has a maximum there.", "The values leave out spin–orbit coupling."], "values": {"mean_charges_e": {"Ca": 1.44, "Cu": -0.19, "Sn": -0.07, "Sb": -0.68}, "charges_of_unlike_sites_e": {"Cu1": -0.06, "Cu2": -0.07, "Cu3": -0.32, "Sb1": -0.41, "Sb2": -0.82}, "mean_basin_volumes_Å3": {"Ca": 15.0, "Cu": 16.9, "Sn": 25.6, "Sb": 29.8}}, "structure": {"cell": {"a": 4.385, "c": 11.049}, "sites": [["Ca", "2g", 0, 0.5, 0.2333], ["Cu", "1a", 0, 0, 0], ["Cu", "1b", 0.5, 0.5, 0], ["Cu", "2g", 0, 0.5, 0.6394], ["Sn", "1c", 0.5, 0.5, 0.5], ["Sb", "1d", 0, 0, 0.5], ["Sb", "2g", 0, 0.5, 0.8671]], "relaxed_in": "r²SCAN", "starting_structure": "a guess, made by putting other elements into a known structure and scaling its cell"}, "ground_state": {"method": "r²SCAN", "program": "our DFT code", "energy_above_hull_meV_per_atom": 47, "magnetic_order": "none"}, "run_times": {"this_property": ["Our DFT code, r²SCAN single point with Bader charges (10 atoms, 384 k-points): 57 s on 4 vCPUs (Intel Xeon)."]}}